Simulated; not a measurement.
{"series": "Selective deposition: each precursor on a layer of Hacac [acetylacetone (enol)] on a disordered RuO₂ layer on Ru(0001), with 3.8 OH per nm² (a model of ruthenium's native oxide)", "what_changes": "the precursor", "about": "These values are gathered from the members' own records, and the series may have further members that aren't given here. A pair of members is compared in the methods that have both. The methods disagree on it if two put it in opposite orders, each by more than any stated margin, and it's otherwise too close to tell if one is within that margin. Signs are counted likewise. A percentage is null where the mean size is within the margin. Agreement between methods doesn't show that they're right.", "quantities": [{"quantity": "the whole precursor's adsorption energy on the full layer, in eV", "methods_and_checks": ["Plane-wave PAW DFT on slabs in the DFT code. Learned potentials proposed the structures, r²SCAN+rVV10 converged them, and any other method is a single point on those. Energies have no zero-point terms. Each member has the fastest of its searched reactions, by transition-state theory at 250 °C and 10 Pa, so the sort can change along the series. A product can fall back until its by-product leaves, or until a further step uses it up, which is assumed to take a second. An H atom that splits off an arriving molecule on a metal is assumed not to return. The layer is one packing in a small periodic cell, on an ideal slab, and a missing molecule repeats in every cell. A real layer has a range of gaps, and boundaries and dirt, and can spread aside to make room. A co-reactant can also change it, as by hydrolysing a silane's remaining ligands. So these numbers don't say whether a real film grows. No barrier in a layer has been checked against a measurement. Forty cases on layers were searched again, from another seed and with twice the effort. In r²SCAN+rVV10, 76 bound states moved by 0.06 eV on average (5% of the binding), and three were lower by 0.2 to 0.9 eV. 126 reactions' tops moved by 0.15 eV (13% of their mean distance from the gas's level): 12 were lower by 0.2 to 1.3 eV, and 14 higher by 0.2 to 1.0. So the fastest rate at 250 °C moved over a hundredfold on 17 of 75 faces. Both searches share their potentials and their rules for sites, and can miss the same path. These are calculated steps on ideal slabs, and no forecast of whether or where a film grows, even where the methods agree. A rule that we built on such steps called 22 of 50 published cases of selective deposition rightly (44%), where always saying “no selectivity” gets 25."], "members": [{"member": "Hf(NMe₂)₄ [tetrakis(dimethylamido)hafnium]", "r²SCAN+rVV10": -1.53, "rev-vdW-DF2": -1.14, "optB88-vdW": -1.72}, {"member": "HfCl₄ [hafnium tetrachloride]", "r²SCAN+rVV10": -1.91, "rev-vdW-DF2": -1.44, "optB88-vdW": -1.75}, {"member": "MoCl₅ [molybdenum pentachloride]", "r²SCAN+rVV10": -1.67, "rev-vdW-DF2": -1.58, "optB88-vdW": -1.84}, {"member": "Ru(EtCp)₂ [bis(ethylcyclopentadienyl)ruthenium]", "r²SCAN+rVV10": -1.37, "rev-vdW-DF2": -1.14, "optB88-vdW": -1.61}, {"member": "Ru(tmm)(CO)₃ [tricarbonyl(trimethylenemethane)ruthenium]", "r²SCAN+rVV10": -0.99, "rev-vdW-DF2": -0.83, "optB88-vdW": -1.16}], "agreement": {"margin": 0.1, "all methods": {"on_each_member's_sign": {"agree": 5, "disagree": 0}, "on_each_pair's_order": {"agree": 7, "disagree": 1, "too_close_to_tell": 2}}, "rev-vdW-DF2 against r²SCAN+rVV10": {"on_each_member's_sign": {"agree": 5, "disagree": 0}, "on_each_pair's_order": {"agree": 8, "disagree": 1, "too_close_to_tell": 1}, "mean_difference": 0.268, "mean_absolute_difference_as_percent_of_the_mean_size": 17.9, "mean_absolute_difference_in_changes_between_members_as_percent_of_their_mean_size": 46.3}, "optB88-vdW against r²SCAN+rVV10": {"on_each_member's_sign": {"agree": 5, "disagree": 0}, "on_each_pair's_order": {"agree": 8, "disagree": 0, "too_close_to_tell": 2}, "mean_difference": -0.122, "mean_absolute_difference_as_percent_of_the_mean_size": 12.4, "mean_absolute_difference_in_changes_between_members_as_percent_of_their_mean_size": 38.3}}}, {"quantity": "the energy of the fastest reaction's top on the full layer, from the reactants, in eV", "methods_and_checks": ["Plane-wave PAW DFT on slabs in the DFT code. Learned potentials proposed the structures, r²SCAN+rVV10 converged them, and any other method is a single point on those. Energies have no zero-point terms. Each member has the fastest of its searched reactions, by transition-state theory at 250 °C and 10 Pa, so the sort can change along the series. A product can fall back until its by-product leaves, or until a further step uses it up, which is assumed to take a second. An H atom that splits off an arriving molecule on a metal is assumed not to return. The layer is one packing in a small periodic cell, on an ideal slab, and a missing molecule repeats in every cell. A real layer has a range of gaps, and boundaries and dirt, and can spread aside to make room. A co-reactant can also change it, as by hydrolysing a silane's remaining ligands. So these numbers don't say whether a real film grows. No barrier in a layer has been checked against a measurement. Forty cases on layers were searched again, from another seed and with twice the effort. In r²SCAN+rVV10, 76 bound states moved by 0.06 eV on average (5% of the binding), and three were lower by 0.2 to 0.9 eV. 126 reactions' tops moved by 0.15 eV (13% of their mean distance from the gas's level): 12 were lower by 0.2 to 1.3 eV, and 14 higher by 0.2 to 1.0. So the fastest rate at 250 °C moved over a hundredfold on 17 of 75 faces. Both searches share their potentials and their rules for sites, and can miss the same path. These are calculated steps on ideal slabs, and no forecast of whether or where a film grows, even where the methods agree. A rule that we built on such steps called 22 of 50 published cases of selective deposition rightly (44%), where always saying “no selectivity” gets 25."], "members": [{"member": "Hf(NMe₂)₄ [tetrakis(dimethylamido)hafnium]", "note": "O–H* + Hf(NMe₂)₄ → O–Hf(NMe₂)₃* + HNMe₂. Somewhere on its path other bonds changed too, or an inhibitor was pushed up.", "r²SCAN+rVV10": -1.24, "rev-vdW-DF2": -0.8, "optB88-vdW": -1.32}, {"member": "HfCl₄ [hafnium tetrachloride]", "note": "O–H* + HfCl₄ → O–HfCl₃* + HCl. Its top is a constrained structure, and no saddle. The path was still rising at its top, so the true one may be higher, unless that rise was only the springs' strain.", "r²SCAN+rVV10": -1.19, "rev-vdW-DF2": -0.8, "optB88-vdW": -1.1}, {"member": "MoCl₅ [molybdenum pentachloride]", "note": "MoCl₅ → MoCl₄* + Cl*. Somewhere on its path other bonds changed too, or an inhibitor was pushed up.", "r²SCAN+rVV10": -1.03, "rev-vdW-DF2": -0.89, "optB88-vdW": -1.18}, {"member": "Ru(EtCp)₂ [bis(ethylcyclopentadienyl)ruthenium]", "note": "O–H* + Ru(EtCp)₂ → O–Ru(EtCp)* + EtCpH. Somewhere on its path other bonds changed too, or an inhibitor was pushed up.", "r²SCAN+rVV10": 2.39, "rev-vdW-DF2": 2.48, "optB88-vdW": 1.93}, {"member": "Ru(tmm)(CO)₃ [tricarbonyl(trimethylenemethane)ruthenium]", "note": "[C₅H₇O₂]* + Ru(tmm)(CO)₃ → [C₅H₇O₂]Ru(tmm)(CO)₂* + CO, where the inhibitor's group is in square brackets.", "r²SCAN+rVV10": 0.63, "rev-vdW-DF2": 0.8, "optB88-vdW": 0.36}], "agreement": {"margin": 0.1, "all methods": {"on_each_member's_sign": {"agree": 5, "disagree": 0}, "on_each_pair's_order": {"agree": 7, "disagree": 0, "too_close_to_tell": 3}}, "rev-vdW-DF2 against r²SCAN+rVV10": {"on_each_member's_sign": {"agree": 5, "disagree": 0}, "on_each_pair's_order": {"agree": 7, "disagree": 0, "too_close_to_tell": 3}, "mean_difference": 0.246, "mean_absolute_difference_as_percent_of_the_mean_size": 19.0, "mean_absolute_difference_in_changes_between_members_as_percent_of_their_mean_size": 10.5}, "optB88-vdW against r²SCAN+rVV10": {"on_each_member's_sign": {"agree": 5, "disagree": 0}, "on_each_pair's_order": {"agree": 8, "disagree": 0, "too_close_to_tell": 2}, "mean_difference": -0.174, "mean_absolute_difference_as_percent_of_the_mean_size": 16.2, "mean_absolute_difference_in_changes_between_members_as_percent_of_their_mean_size": 14.2}}}, {"quantity": "the whole precursor's adsorption energy on the layer with one molecule missing, in eV", "methods_and_checks": ["Plane-wave PAW DFT on slabs in the DFT code. Learned potentials proposed the structures, r²SCAN+rVV10 converged them, and any other method is a single point on those. Energies have no zero-point terms. Each member has the fastest of its searched reactions, by transition-state theory at 250 °C and 10 Pa, so the sort can change along the series. A product can fall back until its by-product leaves, or until a further step uses it up, which is assumed to take a second. An H atom that splits off an arriving molecule on a metal is assumed not to return. The layer is one packing in a small periodic cell, on an ideal slab, and a missing molecule repeats in every cell. A real layer has a range of gaps, and boundaries and dirt, and can spread aside to make room. A co-reactant can also change it, as by hydrolysing a silane's remaining ligands. So these numbers don't say whether a real film grows. No barrier in a layer has been checked against a measurement. Forty cases on layers were searched again, from another seed and with twice the effort. In r²SCAN+rVV10, 76 bound states moved by 0.06 eV on average (5% of the binding), and three were lower by 0.2 to 0.9 eV. 126 reactions' tops moved by 0.15 eV (13% of their mean distance from the gas's level): 12 were lower by 0.2 to 1.3 eV, and 14 higher by 0.2 to 1.0. So the fastest rate at 250 °C moved over a hundredfold on 17 of 75 faces. Both searches share their potentials and their rules for sites, and can miss the same path. These are calculated steps on ideal slabs, and no forecast of whether or where a film grows, even where the methods agree. A rule that we built on such steps called 22 of 50 published cases of selective deposition rightly (44%), where always saying “no selectivity” gets 25."], "members": [{"member": "Hf(NMe₂)₄ [tetrakis(dimethylamido)hafnium]", "r²SCAN+rVV10": -1.51, "rev-vdW-DF2": -1.32, "optB88-vdW": -1.77}, {"member": "HfCl₄ [hafnium tetrachloride]", "r²SCAN+rVV10": -2.19, "rev-vdW-DF2": -1.67, "optB88-vdW": -1.95}, {"member": "MoCl₅ [molybdenum pentachloride]", "r²SCAN+rVV10": -2.18, "rev-vdW-DF2": -2.1, "optB88-vdW": -2.31}, {"member": "Ru(EtCp)₂ [bis(ethylcyclopentadienyl)ruthenium]", "r²SCAN+rVV10": -1.29, "rev-vdW-DF2": -1.11, "optB88-vdW": -1.54}, {"member": "Ru(tmm)(CO)₃ [tricarbonyl(trimethylenemethane)ruthenium]", "r²SCAN+rVV10": -0.89, "rev-vdW-DF2": -0.79, "optB88-vdW": -1.05}], "agreement": {"margin": 0.1, "all methods": {"on_each_member's_sign": {"agree": 5, "disagree": 0}, "on_each_pair's_order": {"agree": 9, "disagree": 0, "too_close_to_tell": 1}}, "rev-vdW-DF2 against r²SCAN+rVV10": {"on_each_member's_sign": {"agree": 5, "disagree": 0}, "on_each_pair's_order": {"agree": 9, "disagree": 0, "too_close_to_tell": 1}, "mean_difference": 0.214, "mean_absolute_difference_as_percent_of_the_mean_size": 13.3, "mean_absolute_difference_in_changes_between_members_as_percent_of_their_mean_size": 27.8}, "optB88-vdW against r²SCAN+rVV10": {"on_each_member's_sign": {"agree": 5, "disagree": 0}, "on_each_pair's_order": {"agree": 9, "disagree": 0, "too_close_to_tell": 1}, "mean_difference": -0.112, "mean_absolute_difference_as_percent_of_the_mean_size": 12.9, "mean_absolute_difference_in_changes_between_members_as_percent_of_their_mean_size": 32.1}}}, {"quantity": "the energy of the fastest reaction's top on the layer with one molecule missing, from the reactants, in eV", "methods_and_checks": ["Plane-wave PAW DFT on slabs in the DFT code. Learned potentials proposed the structures, r²SCAN+rVV10 converged them, and any other method is a single point on those. Energies have no zero-point terms. Each member has the fastest of its searched reactions, by transition-state theory at 250 °C and 10 Pa, so the sort can change along the series. A product can fall back until its by-product leaves, or until a further step uses it up, which is assumed to take a second. An H atom that splits off an arriving molecule on a metal is assumed not to return. The layer is one packing in a small periodic cell, on an ideal slab, and a missing molecule repeats in every cell. A real layer has a range of gaps, and boundaries and dirt, and can spread aside to make room. A co-reactant can also change it, as by hydrolysing a silane's remaining ligands. So these numbers don't say whether a real film grows. No barrier in a layer has been checked against a measurement. Forty cases on layers were searched again, from another seed and with twice the effort. In r²SCAN+rVV10, 76 bound states moved by 0.06 eV on average (5% of the binding), and three were lower by 0.2 to 0.9 eV. 126 reactions' tops moved by 0.15 eV (13% of their mean distance from the gas's level): 12 were lower by 0.2 to 1.3 eV, and 14 higher by 0.2 to 1.0. So the fastest rate at 250 °C moved over a hundredfold on 17 of 75 faces. Both searches share their potentials and their rules for sites, and can miss the same path. These are calculated steps on ideal slabs, and no forecast of whether or where a film grows, even where the methods agree. A rule that we built on such steps called 22 of 50 published cases of selective deposition rightly (44%), where always saying “no selectivity” gets 25."], "members": [{"member": "Hf(NMe₂)₄ [tetrakis(dimethylamido)hafnium]", "note": "O–H* + Hf(NMe₂)₄ → O–Hf(NMe₂)₃* + HNMe₂, where the product has changes beyond this equation (1 more N–H bond formed with the surface's H). Somewhere on its path other bonds changed too, or an inhibitor was pushed up.", "r²SCAN+rVV10": -1.64, "rev-vdW-DF2": -1.14, "optB88-vdW": -1.63}, {"member": "HfCl₄ [hafnium tetrachloride]", "note": "O–H* + HfCl₄ → O–HfCl₃* + HCl.", "r²SCAN+rVV10": -1.9, "rev-vdW-DF2": -1.53, "optB88-vdW": -1.81}, {"member": "MoCl₅ [molybdenum pentachloride]", "note": "MoCl₅ → MoCl₄* + Cl*. Somewhere on its path other bonds changed too, or an inhibitor was pushed up.", "r²SCAN+rVV10": -1.44, "rev-vdW-DF2": -1.32, "optB88-vdW": -1.56}, {"member": "Ru(EtCp)₂ [bis(ethylcyclopentadienyl)ruthenium]", "note": "Ru(EtCp)₂ → C₁₄H₁₇Ru* + H*, by C–H scission. Somewhere on its path other bonds changed too, or an inhibitor was pushed up.", "r²SCAN+rVV10": 0.62, "rev-vdW-DF2": 1.1, "optB88-vdW": 0.71}, {"member": "Ru(tmm)(CO)₃ [tricarbonyl(trimethylenemethane)ruthenium]", "note": "Ru(tmm)(CO)₃ → Ru(tmm)(CO)₂* + CO, where the product has changes beyond this equation (1 C–O bond formed with the face's O). Somewhere on its path other bonds changed too, or an inhibitor was pushed up.", "r²SCAN+rVV10": 0.61, "rev-vdW-DF2": 0.67, "optB88-vdW": 0.35}], "agreement": {"margin": 0.1, "all methods": {"on_each_member's_sign": {"agree": 5, "disagree": 0}, "on_each_pair's_order": {"agree": 8, "disagree": 1, "too_close_to_tell": 1}}, "rev-vdW-DF2 against r²SCAN+rVV10": {"on_each_member's_sign": {"agree": 5, "disagree": 0}, "on_each_pair's_order": {"agree": 8, "disagree": 1, "too_close_to_tell": 1}, "mean_difference": 0.306, "mean_absolute_difference_as_percent_of_the_mean_size": 24.6, "mean_absolute_difference_in_changes_between_members_as_percent_of_their_mean_size": 17.0}, "optB88-vdW against r²SCAN+rVV10": {"on_each_member's_sign": {"agree": 5, "disagree": 0}, "on_each_pair's_order": {"agree": 8, "disagree": 0, "too_close_to_tell": 2}, "mean_difference": -0.038, "mean_absolute_difference_as_percent_of_the_mean_size": 9.2, "mean_absolute_difference_in_changes_between_members_as_percent_of_their_mean_size": 12.5}}}]}